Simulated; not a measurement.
{"reaction": "WCl5 + SiH(NH2)3 → WHCl4 + SiCl(NH2)3", "site": "SiH(NH2)3 stands for a hydride on nitride. The surface is silicon nitride.", "what": "Exchange. It breaks W–Cl and Si–H, and makes W–H and Si–Cl.", "about": "In area-selective deposition, unwanted growth often starts at a few sites or flaws of the surface that should stay bare. This is one first reaction at such a site, of a precursor, a fragment of one, an inhibitor, a co-reactant or a by-product. The second reactant is a small molecule that stands for one site of a surface, and its other groups only cap the bonds that would go on into the solid. It's free in the gas, so it lacks the solid's stiffness, crowding and neighbouring sites, and a cap that bends round and binds can set a value or a trend. Each molecule is taken as a monomer, though some dimerise, as many of Al's do. The entropies and rates are those of two free molecules, so they don't give a chance of sticking to a surface. The reaction was listed by rule, so the same pair may react faster in another way, and its molecules may never have been made. A complex may be held by a cap, and needn't be the lowest. Formulas show which atoms were joined at the start, and no multiple bonds.", "method": {"program": "PySCF 2.15.1, in Gaussian basis sets with density fitting. Elements beyond Kr have scalar-relativistic core potentials, and lighter ones no relativity.", "search": "The learned potential OrbMol-v2 searched each molecule's shapes, conformers and spins. It sought the path from random guesses with the bonds half made, and by drawing the free molecules together, and followed each saddle down on both sides. Isomers of one complex are taken to interconvert freely.", "structures": "The lowest few forms of each molecule and the lowest path's saddles were relaxed in ωB97X-D3(BJ), in def2-TZVP with def2-SVP on C and H. So were that path's intermediates, and the reactants' complex and the deepest one where the potential binds them by over 34 kJ/mol, in one whole spin. That functional also gave the harmonic vibrations (by finite differences), the dipoles, the Mayer bond orders and the Hirshfeld charges, whose free atoms are spherical, spin-restricted Hartree–Fock ones.", "energies": "Single points on those structures in def2-TZVPD, with no counterpoise correction. ωB97M-V is the main method, and each molecule has the spin that is lowest in it. Open shells are unrestricted, and so is a singlet saddle, pair's complex or molecule with a partly filled d shell, where ωB97X-D3(BJ) finds that lower. Those states were tested for stability only in that functional, from which the others start. The d⁰ molecules of Cr, Ru and Os were tested too, unless a doubt says otherwise, but are taken as open shells only where all four functionals prefer that by 8 kJ/mol or more, since exact exchange favours it. Other singlet molecules are restricted and untested. r²SCAN has no exact exchange, and usually puts barriers too low. Spin–orbit coupling is left out, but for the levels of free O, OH and halogen atoms, which are from separate first-order PBE0 runs in our DFT code.", "CCSD(T)": "On restricted Hartree–Fock orbitals with a frozen core, in def2-TZVPP, plus MP2's change on going to def2-QZVPP. It isn't extrapolated to a complete basis. Transition metals' outer s and p shells, and the d shells of Ga to Br and In to I, are correlated in these valence bases with no counterpoise correction, which overbinds their saddles and complexes (by up to 26 kJ/mol, or 39%, in a few tests in MP2).", "thermal_terms": "Ideal gases at 1 bar, of rigid rotors with unscaled harmonic vibrations, each in one conformer. The entropy of modes under about 100 cm⁻¹ is damped by Grimme's formula. All the methods share these terms.", "rates": "Transition-state theory from the free reactants over each saddle, with Eckart's tunnelling. That is in series with their meeting, as hard spheres 5 Å across, and with the products' parting, by detailed balance with such a meeting (or for a single product, with its falling apart at kT/h). They're forward rates, in the limit of high pressure, with any complex in a steady state. An error of 10 kJ/mol changes one eightfold at 300 °C. The shared entropies' error can be tenfold too, and isn't in the spread."}, "known_errors": ["Against measurements on small molecules, ωB97M-V missed three of our five marks. Its reaction enthalpies are off by 7 kJ/mol on average (8%) in 27 cases with no transition metal, which passed, and by 20 (24%) in 14 with one, which missed. Its 16 rates of abstraction are off threefold on average, which passed. Its 12 other rates are off twentyfold, and their changes between like cases by 106%, which missed. The worst are its only two of transition metals: Ti(NMe2)4 with NH3 is ten million times too slow, for no known reason, and Fe(CO)4 with H2, which changes spin, 20,000 times too fast. Its 20 activation energies are off by 7 kJ/mol (42%), which missed. In that order CCSD(T), which lacks that Ti case, is off by 6%, 16%, elevenfold, eightfold and 21%. Four more cases have no calculated rate. Nearly all the rates are of silanes and germanes, and none is of Mo, W, Ru, Rh or Ir, nor of an exchange between centres, a silylation, an addition to an oxo or a transfer of O.", "In 47 random cases with a rate, most of them small, a separate search from other random starts gave one over ten times higher in 1 (2%), by 300,000 times, and over ten times lower in 2.", "DFT refines only the potential's lowest saddle for a stage, unless that fails. ", "No site's model was checked against a measurement on a surface. So a small difference between two sites may be chance."], "molecules": {"WCl5": {"spin": "doublet", "reacting_bonds": ["W–Cl 2.30 Å, order 1.10"], "charges_e": ["W +0.51"], "dipole_D": 0.77, "symmetry_number": 6}, "SiH(NH2)3": {"spin": "singlet", "reacting_bonds": ["Si–H 1.49 Å, order 0.95"], "charges_e": ["Si +0.42"], "dipole_D": 1.11, "symmetry_number": 1}, "WHCl4": {"spin": "doublet", "reacting_bonds": ["W–H 1.68 Å, order 0.93"], "charges_e": ["W +0.49"], "dipole_D": 1.07, "symmetry_number": 1}, "SiCl(NH2)3": {"spin": "singlet", "reacting_bonds": ["Si–Cl 2.07 Å, order 1.10"], "charges_e": ["Si +0.44"], "dipole_D": 2.49, "symmetry_number": 1}}, "reaction_enthalpy_at_298_K_kJ_mol": {"ωB97M-V": -38.6, "PW6B95-D3(BJ)": -26.8, "PBE0-D3(BJ)": -31.4, "r²SCAN-D4": -25.5, "CCSD(T)": -30.7, "range": "13.1 kJ/mol, 43% of their mean size", "signs": "agree"}, "of_which_zero_point_kJ_mol": 0.8, "reaction_entropy_at_298_K_J_mol_K": 20.3, "ωB97M-V_reaction_free_energy_at_1_bar_kJ_mol": {"100 °C": -46.3, "200 °C": -48.4, "300 °C": -50.5, "400 °C": -52.6}, "paths": [{"whole_spin": "doublet", "tries": 224, "path": "The lowest found. A lower one may exist.", "stages": [{"saddle_between": "the reactants' complex and the products' complex, by descents on the potential, whose saddle is like this one", "imaginary_mode_cm-1": "126i", "enthalpy_over_the_free_reactants_at_298_K_kJ_mol": {"ωB97M-V": 3.5, "PW6B95-D3(BJ)": -3.0, "PBE0-D3(BJ)": 0.0, "r²SCAN-D4": 14.3, "range": "17.3 kJ/mol, of values near zero", "signs": "differ"}, "of_which_zero_point_kJ_mol": 15.1, "entropy_at_298_K_J_mol_K": -210.3, "parting": ["W–Cl 2.51 Å, order 0.60", "Si–H 1.63 Å, order 0.47"], "forming": ["W–H 1.82 Å, order 0.44", "Si–Cl 2.40 Å, order 0.59"], "other_bonds_between_the_two": ["W–Si 2.79 Å, order 0.27", "W–N 2.20 Å, order 0.57"], "charge_on_the_first_reactants_atoms_e": -0.32, "spin_on_them": 0.98, "structure_Å": "W 0.00 0.00 0.00; Cl -1.11 0.97 -1.77; Cl 0.74 -1.64 -1.75; Cl 0.31 2.14 0.81; Cl -1.86 0.09 1.47; Cl 2.31 -0.01 0.35; N -2.36 -2.98 0.44; H -2.96 -3.67 0.02; H -2.88 -2.24 0.89; Si -0.83 -2.65 -0.24; H -1.31 -1.13 -0.57; N -0.44 -4.13 -0.95; H 0.31 -4.26 -1.62; H -0.95 -4.97 -0.73; N 0.19 -1.94 1.03; H -0.22 -1.94 1.96; H 1.17 -2.21 1.05"}], "lowest_complexes_found": [{"what": "the products' complex", "enthalpy_over_the_free_reactants_at_298_K_kJ_mol": {"ωB97M-V": -136.0, "PW6B95-D3(BJ)": -122.6, "PBE0-D3(BJ)": -127.5, "r²SCAN-D4": -114.0, "range": "22.0 kJ/mol, 18% of their mean size", "signs": "agree"}, "entropy_at_298_K_J_mol_K": -175.7, "parting": ["W–Cl 4.17 Å, order 0.00", "Si–H 3.23 Å, order 0.00"], "forming": ["W–H 1.69 Å, order 0.91", "Si–Cl 2.04 Å, order 1.18"], "other_bonds_between_the_two": ["W–N 2.29 Å, order 0.47"], "charge_on_the_first_reactants_atoms_e": -0.28, "spin_on_them": 0.99}, {"what": "the reactants' complex", "enthalpy_over_the_free_reactants_at_298_K_kJ_mol": {"ωB97M-V": -119.0, "PW6B95-D3(BJ)": -117.3, "PBE0-D3(BJ)": -118.3, "r²SCAN-D4": -112.3, "range": "6.7 kJ/mol, 6% of their mean size", "signs": "agree"}, "entropy_at_298_K_J_mol_K": -176.0, "parting": ["W–Cl 2.33 Å, order 1.03", "Si–H 1.47 Å, order 0.98"], "forming": ["W–H 3.68 Å, order 0.00", "Si–Cl 3.33 Å, order 0.05"], "other_bonds_between_the_two": ["W–N 2.25 Å, order 0.51"], "charge_on_the_first_reactants_atoms_e": -0.23, "spin_on_them": 0.98}]}], "rates": {"°C": [100, 200, 300, 400], "log10_rate_constant_cm3_per_molecule_and_s": {"ωB97M-V": [-17.9, -17.6, -17.4, -17.2], "PW6B95-D3(BJ)": [-17.0, -16.9, -16.8, -16.7], "PBE0-D3(BJ)": [-17.4, -17.2, -17.1, -17.0], "r²SCAN-D4": [-19.4, -18.8, -18.4, -18.1], "range": [2.4, 1.9, 1.6, 1.4]}, "ωB97M-V_log10_chance_per_collision": [-8.3, -8.1, -7.9, -7.8], "ωB97M-V_limited_at_300_°C_by": "a saddle", "ωB97M-V_tunnelling_factor_at_the_highest_saddle": [1.0, 1.0, 1.0, 1.0]}, "doubts": ["An open 5d shell has strong spin–orbit coupling, which is left out, and can move these energies by tens of kJ/mol.", "Some of these results are doubtful; see the notes after them."], "notes_on_the_results": {"doubts": ["The highest saddle is also held by another of the model's groups (W–N 2.20 Å, order 0.57). Unless that is a neighbouring group of the site itself, a surface may not offer it, so the saddle may lie too low.", "Its highest saddle lies below the free reactants in electronic energy, where transition-state theory overstates the rate. No barrier was sought on the way into the complex before it."]}, "run_times": ["search over shapes, conformers and spins, with the learned potential OrbMol-v2, 4 runs (6 to 11 atoms): 18 to 35 s each on 4 vCPUs (AMD EPYC).", "ωB97X-D3(BJ) relaxations and vibrations, and single points in four functionals, in PySCF, 2 runs (6 atoms): 1,281 to 1,793 s each on 16 vCPUs (AMD EPYC).", "ωB97X-D3(BJ) relaxations and vibrations, and single points in four functionals, in PySCF, 2 runs (11 atoms): 147 to 255 s each on 8 vCPUs (AMD EPYC).", "search for a reaction's path, with the learned potential OrbMol-v2, 2 runs (17 atoms): 580 to 709 s each on 16 vCPUs (AMD EPYC).", "ωB97X-D3(BJ) saddle search and vibrations, and single points in four functionals, in PySCF (17 atoms): 3,955 s on 16 vCPUs (AMD EPYC).", "ωB97X-D3(BJ) relaxation of a complex, its vibrations, and single points in four functionals, in PySCF, 2 runs (17 atoms): 4,652 to 6,373 s each on 16 vCPUs (AMD EPYC).", "CCSD(T) in a triple-zeta basis, and MP2 in that and a quadruple-zeta one, in PySCF, 2 runs (6 atoms): 2,013 to 5,439 s each on 16 vCPUs (AMD EPYC).", "CCSD(T) in a triple-zeta basis, and MP2 in that and a quadruple-zeta one, in PySCF, 2 runs (11 atoms): 273 to 298 s each on 8 vCPUs (AMD EPYC)."]}